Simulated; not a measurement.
{"title": "Diffusion of He through β-W, as an interstitial", "series": ["He in elemental metals, between the sites", "Light impurities in β-W, between the sites"], "method": "Plane-wave PAW DFT in VASP 6.6.1, in a neutral periodic cell of the ideal crystal, of fixed size, with no spin–orbit coupling. The supercells have no spin, though PBEsol tested the guest's main structures for a moment. The learned potentials PET-MAD-S 1.6 and PET-OMAD-S 1.0 proposed structures and shaped the optimiser's steps, and give none of the values. r²SCAN relaxed them with quicker settings: a coarse 2×2×2 k-mesh, a smearing of 0.2 eV, a cutoff of 400 eV, and softer PAW datasets, some with fewer semicore shells. Those also gave the guest's force constants, by central differences with the host held still. Its final energies are single points at 500 eV, with the recommended or harder datasets, on a 4×4×4 mesh in the coarse mesh's density (Harris's energy), extrapolated from a smearing of 0.1 eV to none. For those each structure was given any symmetry that it had within 0.1 Å, and stretched to those datasets' lattice, which was relaxed at 800 eV. r²SCAN+rVV10, PBEsol and RPBE gave single points at those structures on the coarse mesh, stretched to each one's own lattice (for r²SCAN+rVV10 only to first order, by the pressure), and take r²SCAN's correction for the mesh and its force constants. Each relaxed its own gases and elements.", "search": "Between them the potentials found 8 forms and tried 96 paths. r²SCAN's runs on those that could matter numbered 12 for single points, 4 for relaxations and 3 for searches for saddles. Each new saddle that converged was followed down to its ends. Twenty random cases were searched again, harder and from another seed but with the same potentials. They gave no path that was over 0.02 eV (1%) lower. The guest may push out a host atom that stays near, but the crystal has no other defect. In a real film, grain boundaries are often much faster than the lattice.", "definitions": "A migration barrier is the highest saddle of the lowest path found on which the guest can travel without end in those directions, over its lowest form. Directions are on the conventional cell's three axes. The diffusivity is a lone interstitial's, from harmonic transition-state theory for each hop found, summed over the crystal's network of them. It counts only the guest's own vibrations, and leaves out the host's, tunnelling, recrossing, expansion, melting and changes of phase. The theory fails where a barrier is under a few kT, and an error of 0.1 eV is 0.75 decades at 400 °C. The activation energy and D₀ are those of the tangent to ln D against 1/kT. The permeability is the interstitials' steady flux times a film's thickness, with 1 bar of each named gas on one side and no guest on the other. It assumes a dilute solution, surfaces in equilibrium with the gases, and that no compound of the guest forms, so under a reactive gas it's only a coefficient, to be scaled down to the guest's real activity. A relaxation volume is the defect's swelling of the crystal at a fixed shape: the rise in the cell's pressure times its volume, over the bulk modulus for an even scaling of the perfect crystal. A free crystal's can differ much where the crystal is anisotropic or its atoms shift under pressure, and a small one even in sign. The strain energy is roughly what the even swelling would release, and hasn't been taken off.", "known_errors": "We found no sound measurement for this sort of guest and host, so these values are unchecked. In tests, a still finer mesh moved barriers by up to 0.04 eV (3%) in eight cases, harder datasets at 600 eV by up to 0.01 eV (1%) in six, and a self-consistent density by as much in five. The fine mesh's own correction can be 0.2 eV (about 10%), so the path that the coarse one chose may not be quite the lowest. The cell's size wasn't tested. Relaxation volumes come from the coarse mesh, and were up to 12% off for five interstitials, and probably about 20% for copper's vacancy, though one doubtful test gave 50%. A hop that seemed to lie well under the highest had only one single point, which can miss its top.", "doubts": ["Some of these results are doubtful; see the notes after them."], "host": {"name": "β-W", "structure": "A15 (the β phase)", "space_group": "Pm-3n (223)", "r²SCAN lattice constants, Å": [5.061, 5.061, 5.061], "r²SCAN bulk modulus, under a uniform stretch with no relaxation, GPa": 316, "supercell": "128 sites, about 14 Å or more from their images"}, "traps": "In r²SCAN, a vacancy binds this guest by 3.96 eV. With vacancies in equilibrium, r²SCAN has only about 10^-1 of the guests as interstitials at 400 °C. So a measured diffusivity would be that much lower, unless the guest moves faster with vacancies, which wasn't calculated. Such traps lower the effective diffusivity, but not the steady permeation by interstitials.", "values": {"migration barrier in all three dimensions, eV": {"static": {"r²SCAN": 0.12, "r²SCAN+rVV10": 0.11, "PBEsol": 0.11, "RPBE": 0.1}, "with zero-point energies": {"r²SCAN": 0.09, "r²SCAN+rVV10": 0.1, "PBEsol": 0.1, "RPBE": 0.08}}, "agreement": "r²SCAN, r²SCAN+rVV10, PBEsol and RPBE put the lowest static barrier from 0.10 to 0.12 eV, a spread of 17% of r²SCAN's value.", "diffusivity": {"log₁₀ D, with D in m²/s": {"100 °C": {"r²SCAN": -8.4, "r²SCAN+rVV10": -8.4, "PBEsol": -8.4, "RPBE": -8.2}, "400 °C": {"r²SCAN": -7.8, "r²SCAN+rVV10": -7.8, "PBEsol": -7.8, "RPBE": -7.7}, "800 °C": {"r²SCAN": -7.6, "r²SCAN+rVV10": -7.6, "PBEsol": -7.5, "RPBE": -7.5}}, "activation energy at 400 °C, eV": {"r²SCAN": 0.09, "r²SCAN+rVV10": 0.09, "PBEsol": 0.09, "RPBE": 0.08}, "log₁₀ D₀ at 400 °C, with D₀ in m²/s": {"r²SCAN": -7.1, "r²SCAN+rVV10": -7.1, "PBEsol": -7.1, "RPBE": -7.1}}, "log₁₀ of the permeability, in atoms m⁻¹ s⁻¹": {"under He": {"100 °C": {"r²SCAN": -63.5, "r²SCAN+rVV10": -63.4, "PBEsol": -59.1, "RPBE": -64.1}, "400 °C": {"r²SCAN": -28.0, "r²SCAN+rVV10": -28.0, "PBEsol": -25.6, "RPBE": -28.4}, "800 °C": {"r²SCAN": -11.6, "r²SCAN+rVV10": -11.5, "PBEsol": -10.0, "RPBE": -11.8}}}}, "the lowest form, in r²SCAN": {"form": "The guest lies 1.72 Å from the nearest site, which is one of W.", "guest's nearest atoms' distances, Å": {"W": [1.81, 2.03, 2.03, 2.03]}, "guest's Bader charge, e": -0.2, "guest's Bader volume, Å³": 3.4, "quanta of the guest's vibrations, meV": [52, 52, 84], "relaxation volume, Å³": 5.2, "strain energy of the fixed cell, eV": 0.01, "atoms around the guest (x y z from it, Å)": "W -1.04 -1.04 1.04; W 1.69 -1.08 -0.28; W -1.08 0.28 -1.69; W 0.28 1.69 1.08; W 1.55 1.55 -1.55; W -1.01 -2.27 -1.55; W 1.55 -1.01 2.27; W -2.27 1.55 1.01; W 1.55 -0.99 -2.80; W 2.80 1.55 0.99; W -0.99 2.80 -1.55"}, "the highest saddle for travel in all three dimensions, in r²SCAN": {"on a hop in which": "the guest moves 0.94 Å", "form": "The guest lies 1.79 Å from the nearest site, which is one of W.", "guest's nearest atoms' distances, Å": {"W": [1.96, 1.96, 1.96, 2.26, 2.26]}, "guest's Bader charge, e": -0.2, "guest's Bader volume, Å³": 3.4, "quanta of the guest's vibrations across the path, meV": [44, 44], "relaxation volume, Å³": 4.9, "strain energy of the fixed cell, eV": 0.01, "atoms around the guest (x y z from it, Å)": "W 1.39 -1.39 0.00; W -1.39 0.00 -1.39; W 0.00 1.39 1.39; W 1.30 1.30 -1.30; W -1.30 -1.30 1.30; W 1.27 -1.27 -2.53; W 2.53 1.27 1.27; W -1.27 2.53 -1.27; W -1.27 -2.53 -1.27; W 1.27 -1.27 2.53; W -2.53 1.27 1.27"}, "path": {"about": "These hops can be repeated without end, with any steps between forms that differ by under 0.35 Å, which are taken to have no barrier and aren't listed. Energies here are r²SCAN's with the quicker settings, which can be 0.1 eV or more off, over form A, which is the lowest. A form with no energy wasn't fully relaxed in DFT, and its shape may be a learned potential's.", "forms": {"A": {"energy, eV": 0.0, "form": "The guest lies 1.72 Å from the nearest site, which is one of W.", "guest's nearest atoms' distances, Å": {"W": [1.81, 2.03, 2.03, 2.03]}}, "B": {"energy, eV": 0.1, "form": "The guest lies 1.61 Å from the nearest site, which is one of W.", "guest's nearest atoms' distances, Å": {"W": [1.84, 1.88, 2.05, 2.05]}}}, "hops": [{"from": "A", "to": "B", "in which": "the guest moves 1.1 Å", "top, eV": 0.11}, {"from": "B", "to": "A", "in which": "the guest moves 1.1 Å", "top, eV": 0.11}, {"from": "A", "to": "A", "in which": "the guest moves 0.94 Å", "top, eV": 0.11}]}, "notes_on_the_results": {"doubts": ["With zero-point energies the barrier is under 2 kT at 400 °C, so the diffusivities are only rough."]}, "run_times": ["a perfect crystal, relaxed in r²SCAN in VASP, 3 runs (1 to 8 atoms): 75 to 435 s each on 32 vCPUs (AMD EPYC).", "a perfect crystal, relaxed in PBEsol in VASP, 2 runs (1 to 8 atoms): 55 to 154 s each on 32 vCPUs (AMD EPYC).", "a perfect crystal, relaxed in RPBE in VASP, 2 runs (1 to 8 atoms): 168 to 237 s each on 32 vCPUs (AMD EPYC, Intel Xeon).", "a perfect crystal, relaxed in r²SCAN+rVV10 in VASP, 2 runs (1 to 8 atoms): 73 to 271 s each on 32 vCPUs (AMD EPYC).", "a reference gas, relaxed in r²SCAN in VASP, with its vibrations (1 atoms): 48 s on 16 vCPUs (AMD EPYC).", "a reference gas, relaxed in PBEsol in VASP, with its vibrations (1 atoms): 33 s on 16 vCPUs (AMD EPYC).", "a reference gas, relaxed in RPBE in VASP, with its vibrations (1 atoms): 43 s on 16 vCPUs (AMD EPYC).", "a reference gas, relaxed in r²SCAN+rVV10 in VASP, with its vibrations (1 atoms): 65 s on 16 vCPUs (AMD EPYC).", "single points in r²SCAN and r²SCAN+rVV10 in VASP, with Bader charges by critic2, and r²SCAN's levels on the fine mesh, 7 runs (128 to 129 atoms): 5,228 to 16,604 s each on 32 vCPUs (AMD EPYC, Intel Xeon).", "a PBEsol single point in VASP, on the coarse mesh, 7 runs (128 to 129 atoms): 1,669 to 3,482 s each on 16 vCPUs (AMD EPYC, Intel Xeon).", "a RPBE single point in VASP, on the coarse mesh, 7 runs (128 to 129 atoms): 2,058 to 2,646 s each on 16 vCPUs (AMD EPYC, Intel Xeon).", "a search for forms and paths with the learned potential PET-MAD-S 1.6, which only proposes structures (129 atoms): 2,964 s on 8 vCPUs (AMD EPYC).", "a search for forms and paths with the learned potential PET-OMAD-S 1.0, which only proposes structures (129 atoms): 650 s on 8 vCPUs (AMD EPYC).", "the choice of the next runs, with any further paths from the learned potential PET-MAD-S 1.6, 5 runs: 2 to 3 s each on 4 vCPUs (AMD EPYC).", "a r²SCAN single point in VASP, to screen a proposed structure, 12 runs (129 atoms): 1,414 to 3,894 s each on 16 vCPUs (AMD EPYC, Intel Xeon).", "a r²SCAN relaxation in VASP, with the guest's force constants, 4 runs (129 atoms): 5,983 to 9,627 s each on 32 vCPUs (AMD EPYC, Intel Xeon).", "a r²SCAN search for a saddle in VASP, with the guest's force constants and a descent to its ends, 3 runs (129 atoms): 9,690 to 12,390 s each on 32 vCPUs (AMD EPYC, Intel Xeon).", "PBEsol single points in VASP, with and without spin, 2 runs (129 atoms): 3,812 to 6,900 s each on 16 vCPUs (AMD EPYC)."]}